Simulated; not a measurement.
{"formula": "Na4RuN3", "space_group": "Cc", "property": "magnetic ordering temperature, exchange couplings and magnons", "method": {"name": "r²SCAN fit to collinear orders' energies, with a classical Monte Carlo", "program": "The DFT code and UppASD 6.0.2", "known_error": "On insulators in our tests, it came within a quarter of the measured ordering temperature for 8 of 17, and was mostly too high."}, "notes": ["These values belong to the calculated collinear order, which may well not be the real one, and another order would have others.", "The couplings are from the energies of collinear orders, with the relaxed crystal held. 15 runs were made, in cells of up to 32 atoms. The k-meshes have 36 to 72 points.", "The Curie–Weiss temperature is much rougher than an ordering temperature, and can have the wrong sign where couplings compete.", "A coupling's neighbours are the number of such pairs that an atom of its first site has, on average.", "With the same couplings, quantum spins S would have mean-field and Curie–Weiss temperatures (S + 1)/S times as large as these classical ones.", "The remaining notes are on the crystal's structure and ground state.", "r²SCAN can choose the wrong magnetic order, or give one to a crystal that really has none."], "caution": "The crystal's structure or ground state is in some doubt; see the notes after the results.", "values": {"neel_temperature_K": 5.4, "mean_field_temperature_K": 11, "curie_weiss_temperature_K": -4.6, "model_keeps_the_order": true, "magnon_bandwidth_meV": null, "mean_spins_with_what_they_induce_μB": {"Ru": 1.0}, "chief_couplings": [{"pair": "Ru–Ru", "distance_Å": 4.7, "neighbours": 2, "spins": "opposed", "J_meV": -1.11}, {"pair": "Ru–Ru", "distance_Å": 5.49, "neighbours": 2, "spins": "opposed", "J_meV": 0.15}, {"pair": "Ru–Ru", "distance_Å": 5.96, "neighbours": 2, "spins": "parallel", "J_meV": -0.01}, {"pair": "Ru–Ru", "distance_Å": 5.98, "neighbours": 2, "spins": "opposed", "J_meV": 0.07}, {"pair": "Ru–Ru", "distance_Å": 6.18, "neighbours": 2, "spins": "parallel", "J_meV": 0.4}, {"pair": "Ru–Ru", "distance_Å": 6.18, "neighbours": 2, "spins": "parallel", "J_meV": 0.05}, {"pair": "Ru–Ru", "distance_Å": 7.22, "neighbours": 2, "spins": "opposed", "J_meV": -0.13}]}, "structure": {"cell": {"a": 10.839, "b": 5.959, "c": 8.662, "beta": 114.22}, "sites": [["Na", "4a", 0, 0.1526, 0], ["Na", "4a", 0.0783, 0.3087, 0.678], ["Na", "4a", 0.1921, 0.1678, 0.4074], ["Na", "4a", 0.279, 0.3274, 0.0711], ["Ru", "4a", 0.4074, 0.1541, 0.79], ["N", "4a", 0.0623, 0.4982, 0.9166], ["N", "4a", 0.2496, 0.0159, 0.6961], ["N", "4a", 0.4471, 0.4279, 0.7417]], "relaxed_in": "r²SCAN", "starting_structure": "a guess, made by putting other elements into another crystal's structure, and relaxing or resizing it with learned potentials"}, "ground_state": {"method": "r²SCAN", "program": "dft", "energy_above_hull_meV_per_atom": 0, "magnetic_order": "antiferromagnetic"}, "notes_on_the_results": {"notes": ["They are fitted to E = −Σ J e·e over pairs of unit vectors, so a positive J favours parallel spins. There are 7 couplings, out to 7.2 Å, which take in those of longer bonds. The fit misses the energies by 0.00 meV per spin, where those energies span 3.0 meV per spin.", "All of one atom's couplings add up to: Ru +2.94 meV. In such a sum each counts as positive where it favours this order. In the model, parallel spins lie 2.1 meV per spin above this order, with the structure held.", "Cooled in UppASD, the model ends in a spiral or canted state, under 0.01 meV per spin below this order. That gain is only 0.2% of the cooled state's energy. In that state the Ru–Ru pairs at 5.98 Å that are opposed in this order have a mean cosine of −0.59, and the Ru–Ru pairs at 6.18 Å that are parallel in this order have a mean cosine of +0.92. That is so near to this order that it counts as the same.", "Since this order isn't stable in the model, it has no magnons.", "The remaining notes are on the crystal's structure and ground state.", "Without a U, the gap in r²SCAN of a compound with moments on an open d shell can be several times too narrow.", "The ground state leaves out spin–orbit coupling, which is strong on Ru, and can change or remove the moments, and with them the order and any gap."]}, "run_times": {"this_property": ["r²SCAN single point, 15 runs (spin-polarised): from 18 s (32 atoms, 36 k-points) to 50 s (32 atoms, 45 k-points) on 16 vCPUs, summing to 8.2 min.", "UppASD, classical Heisenberg Monte Carlo temperature scan with the model's ground state (2 spins and 14 couplings per cell, supercells of some thousands of spins): 43 s on 16 vCPUs (Intel Xeon).", "Together these used 2.4 vCPU-hours."]}}